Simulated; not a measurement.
{"material": "perovskite BaTiO₃ with 1 Zr for Ti in 8 formula units, stress-free", "wanted": "its energy against competing phases", "series": ["perovskite ATiO₃ with 1 Zr for Ti in 8 formula units, stress-free: A changes", "perovskite BaTiO₃ with n times 1 Zr for Ti, with its cations in a quasi-random order, stress-free: the share changes", "perovskite BaTiO₃ with 1 M for Ti in 8 formula units, stress-free: M changes"], "method": "Plane-wave PAW DFT in VASP 6.6.1 (a patched build, r10), at 0 K and without spin, in a neutral periodic cell, Ba₈Ti₇ZrO₂₄. It has a cutoff of 600 eV, mostly the GW potentials, a correction for Pulay stress, and 8 k-points, moved a quarter of a step off Γ. The learned potential PET-MAD searched for distortions from 34 shaken starts, and PBEsol relaxed its lowest 3 minima and went on from the lowest. Each functional relaxed the atoms and the lattice itself, and went on downhill wherever a vibration at Γ was unstable, alone or with a strain, whose stiffness was taken from the learned potential. So only distortions with this cell's period were tried. Each other phase has its own search and relaxations, in a cell and on a k-mesh of its own. HSE06's energies are for the r²SCAN+rVV10 structures, as PBEsol's on a fine k-mesh plus the hybrid's change from it on a coarse one.", "definitions": "A formula unit is that of the undoped host, BaTiO₃, with its share of any added or missing atoms. Energies have no zero-point or thermal part, and no surfaces. A cell's framework is the bonds of the cations on Ti's sites, up to 1.3 times each one's mean length. The cell counts as its phase while it keeps most of the ideal framework's bonds, gains few others, and keeps roughly its shape, so it may be tilted, distorted, or rebuilt around a dopant. Coordinations are Hoppe's effective ones. Other compounds of these elements, which weren't tried, may lie lower.", "known_errors": ["These energies have no check against measurements for such oxides.", "In four cases, finer k-meshes moved these energies by up to 1.5 meV per formula unit (6% of that difference), and HSE06's by up to 4 meV (1% of that one).", "A doped cell is one arrangement, and not an average over them. So the arrangement, and the cell's shape, can decide the sign of a change, and of a trend with the share.", "The learned potential slightly favours polar forms. Of the first 135 cells that were searched again from another seed, two ended lower, by 1 and 4 meV per formula unit. "], "a_formula_unit_could_split_into": {"perovskite BaTiO₃": 0.875, "perovskite BaZrO₃": 0.125}, "its energy over the compounds into which it could split, in meV per formula unit": {"r²SCAN+rVV10": 5.0, "PBEsol": 7.2, "LDA": 12.9, "HSE06": 1.3, "methods_agree_on_the_sign": "too close to tell"}, "each_phase_in_r²SCAN+rVV10": {"perovskite": {"space_group": "R3m", "a_b_c_A": [4.033, 4.033, 4.033], "volume_per_formula_unit_A3": 65.59, "mean_bond_A_and_coordination": {"Ba": [2.848, 11.9], "Ti": [1.944, 5.0], "Zr": [2.09, 6.0]}, "framework's_bonds": {"ideal": 48, "lost": 0, "new": 0}, "largest_shift_from_an_ideal_site_A": 0.2, "HSE06_gap_eV": 4.0}, "perovskite BaTiO₃": {"space_group": "R3m", "a_b_c_A": [4.005, 4.005, 4.007], "volume_per_formula_unit_A3": 64.27, "mean_bond_A_and_coordination": {"Ba": [2.829, 11.9], "Ti": [1.952, 5.1]}, "framework's_bonds": {"ideal": 24, "lost": 0, "new": 0}, "largest_shift_from_an_ideal_site_A": 0.19, "HSE06_gap_eV": 3.87}, "perovskite BaZrO₃": {"space_group": "I4/mcm", "a_b_c_A": [4.192, 4.197, 4.192], "volume_per_formula_unit_A3": 73.77, "mean_bond_A_and_coordination": {"Ba": [2.96, 11.9], "Zr": [2.098, 6.0]}, "framework's_bonds": {"ideal": 24, "lost": 0, "new": 0}, "largest_shift_from_an_ideal_site_A": 0.1, "HSE06_gap_eV": 4.75}}, "run_times": ["a search with the learned potential PET-MAD, 3 runs (20 to 40 atoms): 70 to 213 s each on 16 vCPUs (AMD EPYC, Intel Xeon).", "PBEsol relaxation in VASP, 5 runs (40 atoms): 160 to 1,314 s each on 32 vCPUs (AMD EPYC, Intel Xeon).", "PBEsol forces on displaced atoms in VASP, 3 runs (40 atoms): 1,485 to 3,850 s each on 32 vCPUs (AMD EPYC, Intel Xeon).", "r²SCAN+rVV10 relaxation in VASP, 2 runs (40 atoms): 1,413 to 1,527 s each on 32 vCPUs (AMD EPYC).", "PBEsol permittivity and Born charges by perturbation theory in VASP, 2 runs (40 atoms): 2,491 to 2,705 s each on 32 vCPUs (AMD EPYC, Intel Xeon).", "r²SCAN+rVV10 forces on displaced atoms in VASP, 3 runs (40 atoms): 1,168 to 1,230 s each on 32 vCPUs (AMD EPYC, Intel Xeon).", "r²SCAN+rVV10 relaxation under constant forces in VASP, 2 runs (40 atoms): 1,775 to 1,954 s each on 32 vCPUs (AMD EPYC).", "r²SCAN+rVV10 levels on a fine mesh in VASP (40 atoms): 846 s on 32 vCPUs (AMD EPYC).", "PBEsol relaxation under constant forces in VASP, 2 runs (40 atoms): 422 to 526 s each on 32 vCPUs (AMD EPYC).", "PBEsol levels on a fine mesh in VASP, 2 runs (40 atoms): 554 to 770 s each on 32 vCPUs (AMD EPYC).", "LDA relaxation in VASP (40 atoms): 436 s on 32 vCPUs (AMD EPYC).", "LDA forces on displaced atoms in VASP, 3 runs (40 atoms): 186 to 795 s each on 32 vCPUs (AMD EPYC, Intel Xeon).", "LDA permittivity and Born charges by perturbation theory in VASP (40 atoms): 2,490 s on 32 vCPUs (Intel Xeon).", "LDA relaxation under constant forces in VASP, 3 runs (40 atoms): 533 to 1,297 s each on 32 vCPUs (AMD EPYC, Intel Xeon).", "LDA levels on a fine mesh in VASP (40 atoms): 472 s on 32 vCPUs (AMD EPYC).", "HSE06 single point in VASP, 3 runs (20 to 40 atoms): 317 to 1,456 s each on 32 vCPUs (AMD EPYC).", "dielectric-dependent hybrid single point in VASP (40 atoms): 761 s on 32 vCPUs (AMD EPYC).", "PBEsol relaxation in VASP, 8 runs (20 atoms): 161 to 1,376 s each on 16 vCPUs (AMD EPYC, Intel Xeon).", "PBEsol forces on displaced atoms in VASP, 3 runs (20 atoms): 767 to 1,087 s each on 16 vCPUs (AMD EPYC).", "r²SCAN+rVV10 relaxation in VASP, 3 runs (20 atoms): 628 to 1,271 s each on 16 vCPUs (AMD EPYC, Intel Xeon).", "PBEsol permittivity and Born charges by perturbation theory in VASP, 2 runs (20 atoms): 784 to 1,120 s each on 16 vCPUs (AMD EPYC, Intel Xeon).", "r²SCAN+rVV10 forces on displaced atoms in VASP, 4 runs (20 atoms): 716 to 1,099 s each on 16 vCPUs (AMD EPYC).", "LDA relaxation in VASP, 2 runs (20 atoms): 174 to 296 s each on 16 vCPUs (AMD EPYC, Intel Xeon).", "LDA forces on displaced atoms in VASP, 2 runs (20 atoms): 508 to 547 s each on 16 vCPUs (AMD EPYC).", "PBEsol levels on a fine mesh in VASP, 2 runs (20 atoms): 147 to 291 s each on 16 vCPUs (AMD EPYC, Intel Xeon)."]}